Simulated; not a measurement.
{"reaction": "ZrF4 + H → ZrF3 + HF", "what": "Abstraction in the gas: H takes F from Zr.", "about": "One reaction of two uncharged molecules in the gas. The first is a precursor for atomic layer or chemical vapour deposition, a fragment of one or the product of its earlier exchanges, and the other a co-reactant, etchant, by-product or radical that it may meet. Such reactions run where doses overlap, and are only analogues of those on a surface. The reaction was listed by rule, so the same pair may react faster in another way, and its molecules may never have been made. Each is taken as a monomer, though some, such as BH3 and many of Al's, dimerise. Formulas show which atoms are joined, and no multiple bonds.", "method": {"program": "PySCF 2.15.1, in Gaussian basis sets with density fitting. Elements beyond Kr have scalar-relativistic core potentials, and lighter ones no relativity.", "search": "The learned potential OrbMol-v2 searched each molecule's shapes, conformers and spins. It sought the path from random guesses with the bonds half made, and by drawing the free molecules together, and followed each saddle down on both sides. Isomers of one complex are taken to interconvert freely.", "structures": "The lowest few forms of each molecule and the lowest path's saddles were relaxed in ωB97X-D3(BJ), in def2-TZVP with def2-SVP on C and H. So were that path's intermediates, and the reactants' complex and the deepest one where the potential binds them by over 34 kJ/mol, in one whole spin. That functional also gave the harmonic vibrations (by finite differences), the dipoles, the Mayer bond orders and the Hirshfeld charges, whose free atoms are spherical, spin-restricted Hartree–Fock ones.", "energies": "Single points on those structures in def2-TZVPD, with no counterpoise correction. ωB97M-V is the main method, and each molecule has the spin that is lowest in it. Open shells are unrestricted, and so is a singlet saddle, pair's complex or molecule with a partly filled d shell, where ωB97X-D3(BJ) finds that lower. Those states were tested for stability only in that functional, from which the others start. The d⁰ molecules of Cr, Ru and Os were tested too, unless a doubt says otherwise, but are taken as open shells only where all four functionals prefer that by 8 kJ/mol or more, since exact exchange favours it. Other singlet molecules are restricted and untested. r²SCAN has no exact exchange, and usually puts barriers too low. Spin–orbit coupling is left out, but for the levels of free O, OH and halogen atoms, which are from separate first-order PBE0 runs in our DFT code.", "CCSD(T)": "On restricted Hartree–Fock orbitals with a frozen core, in def2-TZVPP, plus MP2's change on going to def2-QZVPP. It isn't extrapolated to a complete basis. Transition metals' outer s and p shells, and the d shells of Ga to Br and In to I, are correlated in these valence bases with no counterpoise correction, which overbinds their saddles and complexes (by up to 26 kJ/mol, or 39%, in a few tests in MP2).", "thermal_terms": "Ideal gases at 1 bar, of rigid rotors with unscaled harmonic vibrations, each in one conformer. The entropy of modes under about 100 cm⁻¹ is damped by Grimme's formula. All the methods share these terms.", "rates": "Transition-state theory from the free reactants over each saddle, with Eckart's tunnelling. That is in series with their meeting, as hard spheres 5 Å across, and with the products' parting, by detailed balance with such a meeting (or for a single product, with its falling apart at kT/h). They're forward rates, in the limit of high pressure, with any complex in a steady state. An error of 10 kJ/mol changes one eightfold at 300 °C. The shared entropies' error can be tenfold too, and isn't in the spread."}, "known_errors": ["Against measurements on small molecules, ωB97M-V missed three of our five marks. Its reaction enthalpies are off by 7 kJ/mol on average (8%) in 27 cases with no transition metal, which passed, and by 20 (24%) in 14 with one, which missed. Its 16 rates of abstraction are off threefold on average, which passed. Its 12 other rates are off twentyfold, and their changes between like cases by 106%, which missed. The worst are its only two of transition metals: Ti(NMe2)4 with NH3 is ten million times too slow, for no known reason, and Fe(CO)4 with H2, which changes spin, 20,000 times too fast. Its 20 activation energies are off by 7 kJ/mol (42%), which missed. In that order CCSD(T), which lacks that Ti case, is off by 6%, 16%, elevenfold, eightfold and 21%. Four more cases have no calculated rate. Nearly all the rates are of silanes and germanes, and none is of Mo, W, Ru, Rh or Ir, nor of an exchange between centres, a silylation, an addition to an oxo or a transfer of O.", "In 47 random cases with a rate, most of them small, a separate search from other random starts gave one over ten times higher in 1 (2%), by 300,000 times, and over ten times lower in 2.", "DFT refines only the potential's lowest saddle for a stage, unless that fails. "], "molecules": {"ZrF4": {"spin": "singlet", "reacting_bonds": ["Zr–F 1.90 Å, order 0.92"], "charges_e": ["Zr +1.06"], "dipole_D": 0.01, "symmetry_number": 12}, "H": {"spin": "doublet", "dipole_D": 0.0, "symmetry_number": 1}, "ZrF3": {"spin": "doublet", "charges_e": ["Zr +0.85"], "dipole_D": 0.03, "symmetry_number": 6}, "HF": {"spin": "singlet", "reacting_bonds": ["H–F 0.93 Å, order 0.97"], "dipole_D": 1.9, "symmetry_number": 1}}, "reaction_enthalpy_at_298_K_kJ_mol": {"ωB97M-V": 86.6, "PW6B95-D3(BJ)": 85.1, "PBE0-D3(BJ)": 86.0, "r²SCAN-D4": 96.1, "CCSD(T)": 86.9, "range": "11.0 kJ/mol, 12% of their mean size", "signs": "agree"}, "of_which_zero_point_kJ_mol": 17.0, "reaction_entropy_at_298_K_J_mol_K": 50.2, "ωB97M-V_reaction_free_energy_at_1_bar_kJ_mol": {"100 °C": 68.2, "200 °C": 64.0, "300 °C": 60.1, "400 °C": 56.5}, "paths": [{"whole_spin": "doublet", "tries": 240, "path": "The lowest found. A lower one may exist.", "stages": [{"saddle_between": "the reactants' complex and the products' complex, by descents in DFT", "imaginary_mode_cm-1": "728i", "enthalpy_over_the_free_reactants_at_298_K_kJ_mol": {"ωB97M-V": 90.9, "PW6B95-D3(BJ)": 87.8, "PBE0-D3(BJ)": 81.9, "r²SCAN-D4": 71.4, "CCSD(T)": 95.4, "range": "24.0 kJ/mol, 28% of their mean size", "signs": "agree"}, "of_which_zero_point_kJ_mol": 9.2, "entropy_at_298_K_J_mol_K": -77.4, "parting": ["Zr–F 2.20 Å, order 0.38"], "forming": ["H–F 1.14 Å, order 0.47"], "other_bonds_between_the_two": ["Zr–H 2.09 Å, order 0.53"], "charge_on_the_first_reactants_atoms_e": -0.09, "spin_on_them": 0.74, "structure_Å": "Zr 0.00 0.00 0.00; F 0.65 0.59 1.68; F -0.44 1.57 -0.97; F -0.96 -1.79 0.83; F 1.18 -0.99 -1.10; H -1.73 -1.13 0.31"}], "lowest_complexes_found": [{"what": "the reactants' complex", "enthalpy_over_the_free_reactants_at_298_K_kJ_mol": {"ωB97M-V": 0.9, "PW6B95-D3(BJ)": 0.6, "PBE0-D3(BJ)": 0.6, "r²SCAN-D4": 0.7, "range": "0.3 kJ/mol, of values near zero", "signs": "too near zero to tell"}, "entropy_at_298_K_J_mol_K": -36.7, "parting": ["Zr–F 1.90 Å, order 0.92"], "forming": ["H–F 3.54 Å, order 0.00"], "charge_on_the_first_reactants_atoms_e": 0.0, "spin_on_them": 0.01}]}], "rates": {"°C": [100, 200, 300, 400], "log10_rate_constant_cm3_per_molecule_and_s": {"ωB97M-V": [-23.1, -20.3, -18.5, -17.2], "PW6B95-D3(BJ)": [-22.6, -20.0, -18.2, -17.0], "PBE0-D3(BJ)": [-22.1, -19.5, -17.8, -16.6], "r²SCAN-D4": [-20.7, -18.3, -16.8, -15.7], "CCSD(T)": [-23.7, -20.8, -18.9, -17.5], "range": [3.0, 2.5, 2.1, 1.8]}, "ωB97M-V_log10_chance_per_collision": [-14.4, -11.7, -9.9, -8.7], "ωB97M-V_limited_at_300_°C_by": "a saddle", "ωB97M-V_tunnelling_factor_at_the_highest_saddle": [1.4, 1.2, 1.1, 1.1]}, "run_times": ["search over shapes, conformers and spins, with the learned potential OrbMol-v2, 3 runs (2 to 5 atoms): 12 to 18 s each on 4 vCPUs (AMD EPYC).", "ωB97X-D3(BJ) relaxations and vibrations, and single points in four functionals, in PySCF (5 atoms): 78 s on 8 vCPUs (AMD EPYC).", "ωB97X-D3(BJ) relaxations and vibrations, and single points in four functionals, in PySCF, 2 runs (1 to 2 atoms): 3 to 10 s each on 4 vCPUs (AMD EPYC).", "ωB97X-D3(BJ) relaxations and vibrations, and single points in four functionals, in PySCF (4 atoms): 125 s on 16 vCPUs (AMD EPYC).", "search for a reaction's path, with the learned potential OrbMol-v2, 2 runs (6 atoms): 149 to 309 s each on 16 vCPUs (AMD EPYC).", "ωB97X-D3(BJ) saddle search and vibrations, and single points in four functionals, in PySCF (6 atoms): 732 s on 8 vCPUs (Intel Xeon).", "ωB97X-D3(BJ) relaxation of a complex, its vibrations, and single points in four functionals, in PySCF (6 atoms): 281 s on 8 vCPUs (Intel Xeon).", "CCSD(T) in a triple-zeta basis, and MP2 in that and a quadruple-zeta one, in PySCF (6 atoms): 824 s on 16 vCPUs (Intel Xeon).", "CCSD(T) in a triple-zeta basis, and MP2 in that and a quadruple-zeta one, in PySCF, 2 runs (4 to 5 atoms): 151 to 234 s each on 8 vCPUs (AMD EPYC).", "CCSD(T) in a triple-zeta basis, and MP2 in that and a quadruple-zeta one, in PySCF, 2 runs (1 to 2 atoms): 2 to 4 s each on 4 vCPUs (AMD EPYC)."]}